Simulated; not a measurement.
{"series": "Paramagnetic defects on a site of Al in wurtzite AlN, at the charge -3", "what_changes": "what is there (a small v is a vacancy)", "about": "These values are gathered from the members' own records, and the series may have further members that aren't given here. A pair of members is compared in the methods that have both. The methods disagree on it if two put it in opposite orders, each by more than any stated margin, and it's otherwise too close to tell if one is within that margin. Signs are counted likewise. A percentage is null where the mean size is within the margin. Agreement between methods doesn't show that they're right.", "quantities": [{"quantity": "the principal hyperfine coupling of ²⁷Al, for the shell and along the axis where it's largest in HSE06, in MHz", "methods_and_checks": ["These are calculated by DFT in VASP, in HSE06, a dielectric-dependent PBE0, r²SCAN and PBEsol, all at HSE06's static structure, with no spin–orbit coupling. Even in the hybrids, a small isotropic part can be off by tens of per cent or more for that reason, as each record's tests on radicals show. Each cell has one k-point. For the same spin density a coupling goes as 1/S. Against measured couplings, HSE06's median error in size was 7% for nuclei other than transition-metal guests' own, which passed our check, and 39% for those, which missed it: d³ and d⁵ ions were too small, and the d⁷ and d⁸ ions of Co, Ni and Cu too large."], "members": [{"member": "As_Al, S = 1/2", "note": "never the lowest charge", "HSE06": 43.5, "DD-PBE0": 44.4, "r²SCAN": 49.5, "PBEsol": 56.5}, {"member": "N_Al, S = 1/2", "HSE06": 65.5, "DD-PBE0": 66.1, "r²SCAN": 65.3, "PBEsol": 69.3}, {"member": "P_Al, S = 1/2", "note": "never the lowest charge", "HSE06": 47.1, "DD-PBE0": 47.7, "r²SCAN": 52.6, "PBEsol": 58.6}], "agreement": {"margin": 1.0, "all methods": {"on_each_member's_sign": {"agree": 3, "disagree": 0}, "on_each_pair's_order": {"agree": 3, "disagree": 0}}, "DD-PBE0 against HSE06": {"on_each_member's_sign": {"agree": 3, "disagree": 0}, "on_each_pair's_order": {"agree": 3, "disagree": 0}, "mean_difference": 0.7, "mean_absolute_difference_as_percent_of_the_mean_size": 1.3, "mean_absolute_difference_in_changes_between_members_as_percent_of_their_mean_size": 1.4}, "r²SCAN against HSE06": {"on_each_member's_sign": {"agree": 3, "disagree": 0}, "on_each_pair's_order": {"agree": 3, "disagree": 0}, "mean_difference": 3.77, "mean_absolute_difference_as_percent_of_the_mean_size": 7.5, "mean_absolute_difference_in_changes_between_members_as_percent_of_their_mean_size": 28.2}, "PBEsol against HSE06": {"on_each_member's_sign": {"agree": 3, "disagree": 0}, "on_each_pair's_order": {"agree": 3, "disagree": 0}, "mean_difference": 9.43, "mean_absolute_difference_as_percent_of_the_mean_size": 18.1, "mean_absolute_difference_in_changes_between_members_as_percent_of_their_mean_size": 41.8}}}, {"quantity": "the principal hyperfine coupling of ¹⁴N, for the shell and along the axis where it's largest in HSE06, in MHz", "methods_and_checks": ["These are calculated by DFT in VASP, in HSE06, a dielectric-dependent PBE0, r²SCAN and PBEsol, all at HSE06's static structure, with no spin–orbit coupling. Even in the hybrids, a small isotropic part can be off by tens of per cent or more for that reason, as each record's tests on radicals show. Each cell has one k-point. For the same spin density a coupling goes as 1/S. Against measured couplings, HSE06's median error in size was 7% for nuclei other than transition-metal guests' own, which passed our check, and 39% for those, which missed it: d³ and d⁵ ions were too small, and the d⁷ and d⁸ ions of Co, Ni and Cu too large."], "members": [{"member": "As_Al, S = 1/2", "note": "never the lowest charge", "HSE06": 59.7, "DD-PBE0": 59.4, "r²SCAN": 63.5, "PBEsol": 53.0}, {"member": "N_Al, S = 1/2", "HSE06": 69.8, "DD-PBE0": 69.0, "r²SCAN": 81.4, "PBEsol": 57.2}, {"member": "P_Al, S = 1/2", "note": "never the lowest charge", "HSE06": 47.3, "DD-PBE0": 47.1, "r²SCAN": 50.5, "PBEsol": 42.0}], "agreement": {"margin": 1.0, "all methods": {"on_each_member's_sign": {"agree": 3, "disagree": 0}, "on_each_pair's_order": {"agree": 3, "disagree": 0}}, "DD-PBE0 against HSE06": {"on_each_member's_sign": {"agree": 3, "disagree": 0}, "on_each_pair's_order": {"agree": 3, "disagree": 0}, "mean_difference": -0.433, "mean_absolute_difference_as_percent_of_the_mean_size": 0.7, "mean_absolute_difference_in_changes_between_members_as_percent_of_their_mean_size": 2.7}, "r²SCAN against HSE06": {"on_each_member's_sign": {"agree": 3, "disagree": 0}, "on_each_pair's_order": {"agree": 3, "disagree": 0}, "mean_difference": 6.2, "mean_absolute_difference_as_percent_of_the_mean_size": 10.5, "mean_absolute_difference_in_changes_between_members_as_percent_of_their_mean_size": 37.3}, "PBEsol against HSE06": {"on_each_member's_sign": {"agree": 3, "disagree": 0}, "on_each_pair's_order": {"agree": 3, "disagree": 0}, "mean_difference": -8.2, "mean_absolute_difference_as_percent_of_the_mean_size": 13.9, "mean_absolute_difference_in_changes_between_members_as_percent_of_their_mean_size": 32.4}}}]}